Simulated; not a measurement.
{"reaction": "BH(CH3)2 + H2 → BH2CH3 + CH4", "what": "Hydrogenolysis in the gas: one H of H2 takes the place of CH3 on B, and that leaves with the other.", "about": "One reaction of two uncharged molecules in the gas. The first is a precursor for atomic layer or chemical vapour deposition, a fragment of one or the product of its earlier exchanges, and the other a co-reactant, etchant, by-product or radical that it may meet. Such reactions run where doses overlap, and are only analogues of those on a surface. The reaction was listed by rule, so the same pair may react faster in another way, and its molecules may never have been made. Each is taken as a monomer, though some, such as BH3 and many of Al's, dimerise. Formulas show which atoms are joined, and no multiple bonds.", "method": {"program": "PySCF 2.15.1, in Gaussian basis sets with density fitting. Elements beyond Kr have scalar-relativistic core potentials, and lighter ones no relativity.", "search": "The learned potential OrbMol-v2 searched each molecule's shapes, conformers and spins. It sought the path from random guesses with the bonds half made, and by drawing the free molecules together, and followed each saddle down on both sides. Isomers of one complex are taken to interconvert freely.", "structures": "The lowest few forms of each molecule and the lowest path's saddles were relaxed in ωB97X-D3(BJ), in def2-TZVP with def2-SVP on C and H. So were that path's intermediates, and the reactants' complex and the deepest one where the potential binds them by over 34 kJ/mol, in one whole spin. That functional also gave the harmonic vibrations (by finite differences), the dipoles, the Mayer bond orders and the Hirshfeld charges, whose free atoms are spherical, spin-restricted Hartree–Fock ones.", "energies": "Single points on those structures in def2-TZVPD, with no counterpoise correction. ωB97M-V is the main method, and each molecule has the spin that is lowest in it. Open shells are unrestricted, and so is a singlet saddle, pair's complex or molecule with a partly filled d shell, where ωB97X-D3(BJ) finds that lower. Those states were tested for stability only in that functional, from which the others start. The d⁰ molecules of Cr, Ru and Os were tested too, unless a doubt says otherwise, but are taken as open shells only where all four functionals prefer that by 8 kJ/mol or more, since exact exchange favours it. Other singlet molecules are restricted and untested. r²SCAN has no exact exchange, and usually puts barriers too low. Spin–orbit coupling is left out, but for the levels of free O, OH and halogen atoms, which are from separate first-order PBE0 runs in our DFT code.", "CCSD(T)": "On restricted Hartree–Fock orbitals with a frozen core, in def2-TZVPP, plus MP2's change on going to def2-QZVPP. It isn't extrapolated to a complete basis. Transition metals' outer s and p shells, and the d shells of Ga to Br and In to I, are correlated in these valence bases with no counterpoise correction, which overbinds their saddles and complexes (by up to 26 kJ/mol, or 39%, in a few tests in MP2).", "thermal_terms": "Ideal gases at 1 bar, of rigid rotors with unscaled harmonic vibrations, each in one conformer. The entropy of modes under about 100 cm⁻¹ is damped by Grimme's formula. All the methods share these terms.", "rates": "Transition-state theory from the free reactants over each saddle, with Eckart's tunnelling. That is in series with their meeting, as hard spheres 5 Å across, and with the products' parting, by detailed balance with such a meeting (or for a single product, with its falling apart at kT/h). They're forward rates, in the limit of high pressure, with any complex in a steady state. An error of 10 kJ/mol changes one eightfold at 300 °C. The shared entropies' error can be tenfold too, and isn't in the spread."}, "known_errors": ["Against measurements on small molecules, ωB97M-V missed three of our five marks. Its reaction enthalpies are off by 7 kJ/mol on average (8%) in 27 cases with no transition metal, which passed, and by 20 (24%) in 14 with one, which missed. Its 16 rates of abstraction are off threefold on average, which passed. Its 12 other rates are off twentyfold, and their changes between like cases by 106%, which missed. The worst are its only two of transition metals: Ti(NMe2)4 with NH3 is ten million times too slow, for no known reason, and Fe(CO)4 with H2, which changes spin, 20,000 times too fast. Its 20 activation energies are off by 7 kJ/mol (42%), which missed. In that order CCSD(T), which lacks that Ti case, is off by 6%, 16%, elevenfold, eightfold and 21%. Four more cases have no calculated rate. Nearly all the rates are of silanes and germanes, and none is of Mo, W, Ru, Rh or Ir, nor of an exchange between centres, a silylation, an addition to an oxo or a transfer of O.", "In 47 random cases with a rate, most of them small, a separate search from other random starts gave one over ten times higher in 1 (2%), by 300,000 times, and over ten times lower in 2.", "DFT refines only the potential's lowest saddle for a stage, unless that fails. "], "molecules": {"BH(CH3)2": {"spin": "singlet", "reacting_bonds": ["B–C 1.57 Å, order 1.17"], "charges_e": ["B +0.19"], "dipole_D": 0.48, "symmetry_number": 2}, "H2": {"spin": "singlet", "reacting_bonds": ["H–H 0.76 Å, order 1.00"], "dipole_D": 0.0, "symmetry_number": 2}, "BH2CH3": {"spin": "singlet", "reacting_bonds": ["B–H 1.20 Å, order 0.98"], "charges_e": ["B +0.18"], "dipole_D": 0.71, "symmetry_number": 1}, "CH4": {"spin": "singlet", "reacting_bonds": ["H–C 1.10 Å, order 1.00"], "dipole_D": 0.0, "symmetry_number": 12}}, "reaction_enthalpy_at_298_K_kJ_mol": {"ωB97M-V": -1.9, "PW6B95-D3(BJ)": -3.4, "PBE0-D3(BJ)": -0.7, "r²SCAN-D4": 1.7, "CCSD(T)": -4.0, "range": "5.7 kJ/mol, of values near zero", "signs": "too near zero to tell"}, "of_which_zero_point_kJ_mol": 15.2, "reaction_entropy_at_298_K_J_mol_K": 14.3, "ωB97M-V_reaction_free_energy_at_1_bar_kJ_mol": {"100 °C": -7.3, "200 °C": -8.6, "300 °C": -9.6, "400 °C": -10.3}, "paths": [{"whole_spin": "singlet", "tries": 192, "path": "The lowest found. A lower one may exist.", "stages": [{"saddle_between": "the reactants' complex and the products' complex, by descents in DFT", "imaginary_mode_cm-1": "1131i", "enthalpy_over_the_free_reactants_at_298_K_kJ_mol": {"ωB97M-V": 99.9, "PW6B95-D3(BJ)": 93.1, "PBE0-D3(BJ)": 78.6, "r²SCAN-D4": 83.7, "CCSD(T)": 103.4, "range": "24.8 kJ/mol, 27% of their mean size", "signs": "agree"}, "of_which_zero_point_kJ_mol": 24.5, "entropy_at_298_K_J_mol_K": -128.4, "parting": ["B–C 1.77 Å, order 0.71", "H–H 1.09 Å, order 0.36"], "forming": ["B–H 1.29 Å, order 0.55", "H–C 1.43 Å, order 0.32"], "other_bonds_between_the_two": ["B–H 1.26 Å, order 0.33"], "charge_on_the_first_reactants_atoms_e": -0.11, "structure_Å": "C 0.00 0.00 0.00; H -0.85 0.06 -0.70; H -0.28 -0.73 0.78; H 0.09 0.98 0.49; B 1.36 -0.44 -0.71; H 2.41 -0.55 -0.14; C 1.11 -1.97 -1.57; H 0.22 -2.04 -2.20; H 1.98 -2.41 -2.09; H 0.92 -2.57 -0.67; H 1.41 -0.63 -1.96; H 1.62 0.40 -1.66"}]}], "rates": {"°C": [100, 200, 300, 400], "log10_rate_constant_cm3_per_molecule_and_s": {"ωB97M-V": [-26.7, -23.7, -21.8, -20.4], "PW6B95-D3(BJ)": [-25.7, -23.0, -21.2, -19.9], "PBE0-D3(BJ)": [-23.7, -21.4, -19.8, -18.7], "r²SCAN-D4": [-24.4, -21.9, -20.3, -19.1], "CCSD(T)": [-27.2, -24.1, -22.1, -20.7], "range": [3.5, 2.7, 2.3, 2.0]}, "ωB97M-V_log10_chance_per_collision": [-17.9, -15.0, -13.1, -11.7], "ωB97M-V_limited_at_300_°C_by": "a saddle", "ωB97M-V_tunnelling_factor_at_the_highest_saddle": [2.5, 1.7, 1.4, 1.3]}, "run_times": ["search over shapes, conformers and spins, with the learned potential OrbMol-v2, 4 runs (2 to 10 atoms): 9 to 22 s each on 4 vCPUs (AMD EPYC, Intel Xeon).", "ωB97X-D3(BJ) relaxations and vibrations, and single points in four functionals, in PySCF, 4 runs (2 to 10 atoms): 8 to 113 s each on 4 vCPUs (AMD EPYC, Intel Xeon).", "search for a reaction's path, with the learned potential OrbMol-v2, 2 runs (12 atoms): 201 to 350 s each on 16 vCPUs (AMD EPYC).", "ωB97X-D3(BJ) saddle search and vibrations, and single points in four functionals, in PySCF (12 atoms): 345 s on 4 vCPUs (AMD EPYC).", "CCSD(T) in a triple-zeta basis, and MP2 in that and a quadruple-zeta one, in PySCF (12 atoms): 154 s on 8 vCPUs (AMD EPYC).", "CCSD(T) in a triple-zeta basis, and MP2 in that and a quadruple-zeta one, in PySCF, 4 runs (2 to 10 atoms): 4 to 131 s each on 4 vCPUs (AMD EPYC)."]}